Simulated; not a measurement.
{"title": "A radical breaks one of a surface atom's bonds (the etchant: F; the surface: Si(100)-(2×1), with one Br on each dimer atom; the site: 1; the bond: to *Si (a back bond); the atom's end groups: Br₃; the atom's bonds to the solid: 1; the atom that the radical attacks: the reacting one; the earlier steps: 2 × Br₂)", "sort": "a radical breaks one of a surface atom's bonds", "series": [{"series": "A radical breaks one of a surface atom's bonds (the surface: Si(100)-(2×1), with one Br on each dimer atom; the site: 1; the bond: to *Si (a back bond); the atom's end groups: Br₃; the atom's bonds to the solid: 1; the atom that the radical attacks: the reacting one; the earlier steps: 2 × Br₂)", "what_changes": "the etchant", "here": "F"}, {"series": "A radical breaks one of a surface atom's bonds (the etchant: F; the atom's end groups: Br₃; the atom's bonds to the solid: 1; the atom that the radical attacks: the reacting one; the earlier steps: 2 × Br₂; the kind of bond: one to the solid)", "what_changes": "the surface and its site", "here": "Si(100)-(2×1), with one Br on each dimer atom; site 1; (*Si)SiBr₃; bond to *Si (a back bond)"}, {"series": "A radical breaks one of a surface atom's bonds (the etchant: F; the surface: Si(100)-(2×1), with one Br on each dimer atom; the site: 1; the atom's end groups at first: Br; the atom that the radical attacks: the reacting one; the kind of bond: one to the solid; the earlier steps' gas: Br₂)", "what_changes": "the number of earlier steps on that atom", "here": "2, (*Si)SiBr₃, bond to *Si (a back bond)"}], "method": "The structures were to be converged with r²SCAN+rVV10 on a slab, in the DFT code, after any search for them with a learned potential.", "no_result": "The step wasn't searched, since the product of the earlier step (*Si)₂SiBr₂ + Br₂(g) → (*Si)SiBr₃ + *SiBr rearranged as it relaxed. ", "run_times": ["search for the lowest product with the learned potential PET-MAD and D3(BJ), 3 runs (82 to 84 atoms): 128 to 307 s each on 16 vCPUs (AMD EPYC, Intel Xeon).", "r²SCAN+rVV10 relaxation, with the learned potential PET-MAD choosing the steps, 7 runs (80 to 84 atoms): 28 to 39 s each on 16 vCPUs (AMD EPYC).", "r²SCAN+rVV10 single point, with a search for lower electronic states, 7 runs (80 to 84 atoms): 43 to 47 s each on 16 vCPUs (AMD EPYC).", "r²SCAN+rVV10 relaxation of a molecule in the DFT code, with the learned potential PET-MAD choosing the steps (2 atoms): 9 s on 8 vCPUs (AMD EPYC).", "r²SCAN+rVV10 single point of a molecule in the DFT code, with a search for lower electronic states (2 atoms): 12 s on 8 vCPUs (AMD EPYC)."]}